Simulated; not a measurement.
{"material": "F-43m ErNiSb(110) on P-3m1 CaMg₂N₂(0001)", "family": "junctions of semiconductors and insulators", "design": {"substrate": "CaMg2N2", "film": "ErNiSb", "fit": 1}, "method": "One abrupt interface between two stoichiometric slabs in vacuum, at 0 K, with the film strained to the substrate. Indices are on the axes of each space group's standard setting. Each crystal was relaxed beforehand in r²SCAN+rVV10 in VASP. The learned potential PET-MAD ranked its faces and endings, and with D3 chose the arrangement, and but for magnetic metals and some other magnets set the film's thinning and inner displacements and each slab's far face, which DFT holds as they are. r²SCAN+rVV10 in our DFT code (PAW, 480 eV, dipole correction) relaxed up to 6 Å on each side of the interface, and the same atoms of each slab alone, for up to three pairs of endings. The values are those of the pair with the highest work of separation less the cost of its two cuts, which is the potential's less what the bare slabs gain in DFT. Band edges are those of the unstrained bulk crystals in HSE06, plus any spin–orbit shift from r²SCAN in VASP, lined up by the atoms' potentials in each slab's middle, and followed to the interface along any field there.", "check_against_measurements": {"summary": "The valence offsets were compared with published measurements on 103 pairs, whatever face was measured, and the conduction offsets on 40, many of them derived from measured gaps. They were 0.91 and 0.93 eV off (root mean square). Half of the valence offsets were within 0.38 eV, but 19 missed by over 1 eV, and the worst by 3.9 eV. Sorted afterwards, those with a face that is said to be made neutral by a partly filled plane, or with a warning of a field, did no better than predicting no change, and those with a gap of over 6 eV were about 1.2 eV off. The work and the dipole are unchecked. About a fifth of the library was added after this comparison: most of its magnets, ordered alloys and semimetals, every crystal of over 24 atoms, and those with Pr, Nd or a noble gas.", "properties": {"valence offset": {"bar": "missed, with a mean error in a change of 0.92 eV, against a bar of 0.35 and 1.76 for predicting no change", "least_change_taken_as_resolved": "0.95 eV"}, "conduction offset": {"bar": "missed, with a mean error in a change of 0.70 eV, against a bar of 0.35 and 1.42 for predicting no change", "least_change_taken_as_resolved": "0.95 eV"}}}, "known_limit": "Where our DFT code holds a lanthanide's 4f shell in the core, it uses pslibrary's PAW files with an added f projector. That projector was set by agreement with VASP, so a repeat in VASP isn't wholly independent.", "warnings": ["The 4f electrons of Er are held in the core, as for a trivalent atom, by pslibrary's PAW files with an added f projector that was set by agreement with VASP.", "Nothing tests how far the two crystals would react in time, or whether this interface could be grown. Other faces, endings or oxygen contents can give very different values."], "caution": "Some of these results are doubtful; see the notes after them.", "substrate": {"formula": "CaMg2N2", "space_group": "P-3m1", "lattice_lengths_A": [3.523, 3.523, 6.041], "face": "(0001)", "cells_in_the_ending": 1, "outer_planes_before_relaxing": "Mg, N at 0.6 Å, Ca at 2.2 Å", "on_the_relaxed_bare_face": "each element's outermost atom lies at a depth of 0.0 Å for Mg, 0.6 Å for N and 2.2 Å for Ca", "hse06_gap_eV": 3.31, "r2scan_rvv10_gap_without_spin_orbit_coupling_eV": 2.78, "spin_orbit_coupling_included": false, "bare_ionisation_energy_eV": 3.78, "bare_electron_affinity_eV": 0.47}, "film": {"formula": "ErNiSb", "space_group": "F-43m", "lattice_lengths_A": [6.252, 6.252, 6.252], "face": "(110)", "cells_in_the_ending": 1, "outer_planes_before_relaxing": "ErNiSb, ErNiSb at 2.2 Å", "on_the_relaxed_bare_face": "each element's outermost atom lies at a depth of 0.0 Å for Sb, 0.1 Å for Er and 0.3 Å for Ni", "note": "The lattice lengths are the unstrained crystal's, and the bare levels the strained film's.", "hse06_gap_eV": 0.4, "r2scan_rvv10_gap_without_spin_orbit_coupling_eV": 0.38, "spin_orbit_coupling_included": true, "bare_ionisation_energy_eV": 3.9, "bare_electron_affinity_eV": 3.5}, "fit": "4 cells of ErNiSb(110) on 10 of CaMg₂N₂(0001), with [001] along [1-100], in 107.5 Å² and 270 atoms; the film is strained by −0.4% and −2.4% in the plane and +1.0% along its normal", "values": {"valence_offset_eV": 1.82, "conduction_offset_eV": -1.09, "work_of_separation_J_per_m2": 1.3, "shortest_distance_across_A": 2.3, "interface_dipole_eV": 1.94, "alignment": "straddling (type I), with the lower conduction edge in ErNiSb and the higher valence edge in ErNiSb"}, "standard_errors": {}, "definitions": {"valence_offset_eV": "The film's valence edge less the substrate's.", "conduction_offset_eV": "The film's conduction edge less the substrate's.", "work_of_separation_J_per_m2": "The energy to part the interface into two relaxed slabs, with the film still strained.", "shortest_distance_across_A": "The shortest distance between an atom of the substrate and one of the film.", "interface_dipole_eV": "How far joining raises the film's levels against the substrate's, from where a common vacuum level puts them."}, "search": ["the learned potential PET-MAD, with D3's dispersion, relaxed 32 placings, and has a work of separation of 1.44 J/m² for this one", "CaMg₂N₂ ends, before relaxing and in one cell of its face, in Mg, N at 0.6 Å, Ca at 2.2 Å", "ErNiSb ends, before relaxing and in one cell of its face, in ErNiSb, ErNiSb at 2.2 Å", "the potential has no spin, and was given Y in place of Er"], "other_endings": [], "bonding": "shortest distance across 2.30 Å (Ni–N, the film's atom first); contacts within 1.17 times their covalent radii and 0.7 Å of both atoms' shortest: Er–N 3.7 per nm² at 2.31–2.42 Å, Ni–Mg 3.7 per nm² at 2.59–2.78 Å, Sb–Mg 7.4 per nm² at 2.80–3.25 Å, Er–Mg 3.7 per nm² at 2.89–3.09 Å", "structure": {"cell_A": [[0.0, 6.102, 0.0], [-17.616, 0.0, 0.0], [0.0, 0.0, 53.76]], "symbols": "Mg N Ca N Mg Mg N Ca N Mg Mg N Ca N Mg Mg N Ca N Mg Mg N Ca N Mg Mg N Ca N Mg Mg N Ca N Mg Mg N Ca N Mg Mg N Ca N Mg Mg N Ca N Mg Mg N Ca N Mg Mg N Ca N Mg Mg N Ca N Mg Mg N Ca N Mg Mg N Ca N Mg Mg N Ca N Mg Mg N Ca N Mg Mg N Ca N Mg Mg N Ca N Mg Mg N Ca N Mg Mg N Ca N Mg Mg N Ca N Mg Mg N Ca N Mg Mg N Ca N Mg Mg N Ca N Mg Mg N Ca N Mg Mg N Ca N Mg Mg N Ca N Mg Mg N Ca N Mg Mg N Ca N Mg Er Ni Sb Er Ni Sb Er Ni Sb Er Ni Sb Er Ni Sb Er Ni Sb Er Ni Sb Er Ni Sb Er Ni Sb Er Ni Sb Er Ni Sb Er Ni Sb Er Ni Sb Er Ni Sb Er Ni Sb Er Ni Sb Er Ni Sb Er Ni Sb Er Ni Sb Er Ni Sb Er Ni Sb Er Ni Sb Er Ni Sb Er Ni Sb Er Ni Sb Er Ni Sb Er Ni Sb Er Ni Sb Er Ni Sb Er Ni Sb Er Ni Sb Er Ni Sb Er Ni Sb Er Ni Sb Er Ni Sb Er Ni Sb Er Ni Sb Er Ni Sb Er Ni Sb Er Ni Sb", "substrate_atoms": 150, "positions_from_the_learned_potential_A": [[-12.33, 1.02, 7.19], [-14.09, 2.04, 7.78], [-14.09, 0.0, 9.38], [-12.33, 1.02, 11.0], [-14.09, 2.03, 11.55], [-12.33, 1.02, 13.24], [-14.09, 2.03, 13.8], [-14.09, -0.0, 15.41], [-12.33, 1.02, 17.03], [-14.09, 2.03, 17.59], [-12.34, 1.04, 19.29], [-14.11, 2.04, 19.86], [-14.06, 0.04, 21.41], [-12.27, 1.02, 22.78], [-14.04, 1.81, 23.73], [-14.09, 4.07, 7.19], [-15.85, 5.09, 7.78], [-15.85, 3.06, 9.38], [-14.09, 4.07, 11.0], [-15.85, 5.09, 11.55], [-14.09, 4.07, 13.24], [-15.85, 5.09, 13.8], [-15.85, 3.05, 15.41], [-14.09, 4.07, 17.03], [-15.85, 5.09, 17.59], [-14.09, 4.06, 19.28], [-15.86, 5.05, 19.86], [-15.84, 2.95, 21.49], [-13.91, 3.98, 23.72], [-15.74, 5.19, 23.9], [-8.81, 1.02, 7.19], [-10.57, 2.04, 7.78], [-10.56, 0.0, 9.38], [-8.81, 1.02, 11.0], [-10.57, 2.03, 11.55], [-8.81, 1.02, 13.24], [-10.57, 2.03, 13.8], [-10.57, -0.0, 15.41], [-8.81, 1.02, 17.03], [-10.57, 2.03, 17.59], [-8.82, 1.03, 19.23], [-10.56, 2.06, 19.8], [-10.55, 0.03, 21.37], [-8.76, 1.09, 22.79], [-10.53, 1.97, 23.7], [-10.57, 4.07, 7.19], [-12.33, 5.09, 7.78], [-12.32, 3.06, 9.38], [-10.57, 4.07, 11.0], [-12.33, 5.09, 11.55], [-10.57, 4.07, 13.24], [-12.33, 5.09, 13.8], [-12.33, 3.05, 15.41], [-10.57, 4.07, 17.03], [-12.33, 5.09, 17.59], [-10.59, 4.08, 19.24], [-12.34, 5.09, 19.82], [-12.29, 3.05, 21.53], [-10.45, 4.07, 23.05], [-12.11, 5.26, 23.74], [-5.28, 1.02, 7.19], [-7.05, 2.04, 7.78], [-7.04, 0.0, 9.38], [-5.28, 1.02, 11.0], [-7.05, 2.03, 11.55], [-5.28, 1.02, 13.24], [-7.05, 2.03, 13.8], [-7.05, -0.0, 15.41], [-5.28, 1.02, 17.03], [-7.05, 2.03, 17.59], [-5.27, 1.01, 19.25], [-7.03, 2.06, 19.8], [-7.08, 0.21, 21.33], [-5.37, 1.05, 22.79], [-7.08, 1.91, 23.91], [-7.05, 4.07, 7.19], [-8.81, 5.09, 7.78], [-8.8, 3.06, 9.38], [-7.05, 4.07, 11.0], [-8.81, 5.09, 11.55], [-7.05, 4.07, 13.24], [-8.81, 5.09, 13.8], [-8.81, 3.05, 15.41], [-7.05, 4.07, 17.03], [-8.81, 5.09, 17.59], [-7.04, 4.08, 19.28], [-8.8, 5.09, 19.8], [-8.93, 3.03, 21.4], [-7.21, 4.14, 24.47], [-8.88, 5.33, 23.71], [-1.76, 1.02, 7.19], [-3.52, 2.04, 7.78], [-3.52, 0.0, 9.38], [-1.76, 1.02, 11.0], [-3.52, 2.03, 11.55], [-1.76, 1.02, 13.24], [-3.52, 2.03, 13.8], [-3.52, -0.0, 15.41], [-1.76, 1.02, 17.03], [-3.52, 2.03, 17.59], [-1.75, 1.0, 19.3], [-3.52, 2.04, 19.86], [-3.55, 0.01, 21.42], [-1.82, 0.95, 22.83], [-3.57, 1.83, 23.73], [-3.52, 4.07, 7.19], [-5.28, 5.09, 7.78], [-5.28, 3.06, 9.38], [-3.52, 4.07, 11.0], [-5.28, 5.09, 11.55], [-3.52, 4.07, 13.24], [-5.28, 5.09, 13.8], [-5.28, 3.05, 15.41], [-3.52, 4.07, 17.03], [-5.28, 5.09, 17.59], [-3.51, 4.06, 19.27], [-5.27, 5.07, 19.84], [-5.21, 2.98, 21.43], [-3.78, 4.0, 23.64], [-5.48, 5.34, 23.79], [-15.85, 1.02, 7.19], [-17.61, 2.04, 7.78], [-17.61, 0.0, 9.38], [-15.85, 1.02, 11.0], [-17.62, 2.03, 11.55], [-15.85, 1.02, 13.24], [-0.0, 2.03, 13.8], [0.0, 0.0, 15.41], [-15.85, 1.02, 17.03], [-0.0, 2.03, 17.59], [-15.87, 1.0, 19.3], [-0.01, 2.04, 19.88], [-17.61, 6.06, 21.48], [-15.82, 0.95, 22.83], [-0.0, 1.78, 23.73], [-17.62, 4.07, 7.19], [-1.76, 5.09, 7.78], [-1.75, 3.06, 9.38], [-17.61, 4.07, 11.0], [-1.76, 5.09, 11.55], [-0.0, 4.07, 13.24], [-1.76, 5.09, 13.8], [-1.76, 3.05, 15.41], [-0.0, 4.07, 17.03], [-1.76, 5.09, 17.59], [-17.61, 4.06, 19.28], [-1.76, 5.06, 19.86], [-1.73, 2.96, 21.5], [-0.03, 3.97, 23.66], [-1.92, 5.19, 23.89], [-2.26, 0.78, 46.52], [-0.06, 2.44, 46.33], [-2.26, 3.84, 46.57], [-0.06, 3.88, 44.23], [-2.26, 5.44, 44.23], [-0.06, 0.83, 44.25], [-2.26, 0.83, 41.97], [-0.06, 2.36, 41.97], [-2.26, 3.89, 41.97], [-0.06, 3.88, 39.74], [-2.26, 5.41, 39.74], [-0.06, 0.84, 39.74], [-2.26, 0.83, 37.51], [-0.06, 2.36, 37.51], [-2.26, 3.89, 37.51], [-0.06, 3.88, 35.28], [-2.26, 5.41, 35.28], [-0.06, 0.84, 35.28], [-2.26, 0.83, 33.05], [-0.06, 2.36, 33.05], [-2.26, 3.89, 33.05], [-0.06, 3.88, 30.79], [-2.27, 5.41, 30.82], [-0.06, 0.84, 30.83], [-2.26, 0.84, 28.62], [-0.07, 2.4, 28.56], [-2.26, 3.86, 28.51], [-0.05, 3.86, 26.03], [-2.24, 5.48, 26.54], [-0.07, 0.8, 26.39], [-6.67, 0.78, 46.52], [-4.47, 2.44, 46.33], [-6.66, 3.84, 46.57], [-4.46, 3.88, 44.23], [-6.67, 5.44, 44.23], [-4.46, 0.83, 44.25], [-6.66, 0.83, 41.97], [-4.46, 2.36, 41.97], [-6.66, 3.89, 41.97], [-4.46, 3.88, 39.74], [-6.66, 5.41, 39.74], [-4.46, 0.84, 39.74], [-6.66, 0.83, 37.51], [-4.46, 2.36, 37.51], [-6.66, 3.89, 37.51], [-4.46, 3.88, 35.28], [-6.66, 5.41, 35.28], [-4.46, 0.84, 35.28], [-6.66, 0.83, 33.05], [-4.46, 2.36, 33.05], [-6.66, 3.89, 33.05], [-4.47, 3.88, 30.77], [-6.67, 5.42, 30.78], [-4.48, 0.84, 30.8], [-6.66, 0.81, 28.5], [-4.46, 2.39, 28.51], [-6.62, 3.88, 28.47], [-4.32, 3.83, 25.99], [-6.61, 5.41, 26.1], [-4.44, 0.79, 26.34], [-11.07, 0.78, 46.52], [-8.87, 2.44, 46.33], [-11.07, 3.84, 46.57], [-8.87, 3.88, 44.23], [-11.07, 5.44, 44.23], [-8.87, 0.83, 44.25], [-11.07, 0.83, 41.97], [-8.87, 2.36, 41.97], [-11.07, 3.89, 41.97], [-8.87, 3.88, 39.74], [-11.07, 5.41, 39.74], [-8.87, 0.84, 39.74], [-11.07, 0.83, 37.51], [-8.87, 2.36, 37.51], [-11.07, 3.89, 37.51], [-8.87, 3.88, 35.28], [-11.07, 5.41, 35.28], [-8.87, 0.84, 35.28], [-11.07, 0.83, 33.05], [-8.87, 2.36, 33.05], [-11.07, 3.89, 33.05], [-8.87, 3.88, 30.76], [-11.06, 5.42, 30.79], [-8.86, 0.84, 30.79], [-11.08, 0.82, 28.55], [-8.86, 2.36, 28.55], [-11.09, 3.86, 28.44], [-8.74, 3.79, 26.19], [-11.07, 5.45, 26.35], [-8.9, 0.79, 26.32], [-15.48, 0.78, 46.52], [-13.27, 2.44, 46.33], [-15.47, 3.84, 46.57], [-13.27, 3.88, 44.23], [-15.47, 5.44, 44.23], [-13.27, 0.83, 44.25], [-15.47, 0.83, 41.97], [-13.27, 2.36, 41.97], [-15.47, 3.89, 41.97], [-13.27, 3.88, 39.74], [-15.47, 5.41, 39.74], [-13.27, 0.84, 39.74], [-15.47, 0.83, 37.51], [-13.27, 2.36, 37.51], [-15.47, 3.89, 37.51], [-13.27, 3.88, 35.28], [-15.47, 5.41, 35.28], [-13.27, 0.84, 35.28], [-15.47, 0.83, 33.05], [-13.27, 2.36, 33.05], [-15.47, 3.89, 33.05], [-13.26, 3.88, 30.77], [-15.47, 5.41, 30.83], [-13.26, 0.84, 30.81], [-15.48, 0.85, 28.63], [-13.27, 2.39, 28.53], [-15.49, 3.87, 28.53], [-13.47, 3.84, 26.02], [-15.51, 5.5, 26.56], [-13.3, 0.79, 26.34]], "relaxed_positions_A": [[-12.33, 1.02, 7.19], [-14.09, 2.04, 7.78], [-14.09, 0.0, 9.38], [-12.33, 1.02, 11.0], [-14.09, 2.03, 11.55], [-12.33, 1.02, 13.24], [-14.09, 2.03, 13.8], [-14.09, 0.0, 15.41], [-12.33, 1.02, 17.03], [-14.09, 2.03, 17.59], [-12.33, 1.04, 19.3], [-14.11, 2.04, 19.87], [-14.05, 0.06, 21.43], [-12.27, 1.04, 22.8], [-14.04, 1.83, 23.76], [-14.09, 4.07, 7.19], [-15.85, 5.09, 7.78], [-15.85, 3.06, 9.38], [-14.09, 4.07, 11.0], [-15.85, 5.09, 11.55], [-14.09, 4.07, 13.24], [-15.85, 5.09, 13.8], [-15.85, 3.05, 15.41], [-14.09, 4.07, 17.03], [-15.85, 5.09, 17.59], [-14.09, 4.06, 19.29], [-15.86, 5.05, 19.87], [-15.84, 2.96, 21.51], [-13.92, 4.0, 23.77], [-15.75, 5.2, 23.91], [-8.81, 1.02, 7.19], [-10.57, 2.04, 7.78], [-10.56, 0.0, 9.38], [-8.81, 1.02, 11.0], [-10.57, 2.03, 11.55], [-8.81, 1.02, 13.24], [-10.57, 2.03, 13.8], [-10.57, 0.0, 15.41], [-8.81, 1.02, 17.03], [-10.57, 2.03, 17.59], [-8.82, 1.03, 19.25], [-10.56, 2.07, 19.81], [-10.56, 0.04, 21.41], [-8.78, 1.08, 22.78], [-10.52, 2.0, 23.74], [-10.57, 4.07, 7.19], [-12.33, 5.09, 7.78], [-12.32, 3.06, 9.38], [-10.57, 4.07, 11.0], [-12.33, 5.09, 11.55], [-10.57, 4.07, 13.24], [-12.33, 5.09, 13.8], [-12.33, 3.05, 15.41], [-10.57, 4.07, 17.03], [-12.33, 5.09, 17.59], [-10.59, 4.08, 19.26], [-12.34, 5.09, 19.82], [-12.28, 3.05, 21.55], [-10.48, 4.1, 23.04], [-12.12, 5.28, 23.76], [-5.28, 1.02, 7.19], [-7.05, 2.04, 7.78], [-7.04, 0.0, 9.38], [-5.28, 1.02, 11.0], [-7.05, 2.03, 11.55], [-5.28, 1.02, 13.24], [-7.05, 2.03, 13.8], [-7.05, 0.0, 15.41], [-5.28, 1.02, 17.03], [-7.05, 2.03, 17.59], [-5.27, 1.02, 19.27], [-7.03, 2.06, 19.82], [-7.08, 0.21, 21.35], [-5.38, 1.04, 22.81], [-7.11, 1.92, 23.92], [-7.05, 4.07, 7.19], [-8.81, 5.09, 7.78], [-8.8, 3.06, 9.38], [-7.05, 4.07, 11.0], [-8.81, 5.09, 11.55], [-7.05, 4.07, 13.24], [-8.81, 5.09, 13.8], [-8.81, 3.05, 15.41], [-7.05, 4.07, 17.03], [-8.81, 5.09, 17.59], [-7.04, 4.08, 19.29], [-8.8, 5.09, 19.81], [-8.92, 3.04, 21.43], [-7.24, 4.1, 24.4], [-8.89, 5.33, 23.72], [-1.76, 1.02, 7.19], [-3.52, 2.04, 7.78], [-3.52, 0.0, 9.38], [-1.76, 1.02, 11.0], [-3.52, 2.03, 11.55], [-1.76, 1.02, 13.24], [-3.52, 2.03, 13.8], [-3.52, 0.0, 15.41], [-1.76, 1.02, 17.03], [-3.52, 2.03, 17.59], [-1.76, 1.0, 19.33], [-3.52, 2.05, 19.88], [-3.57, 0.01, 21.46], [-1.82, 0.96, 22.85], [-3.57, 1.84, 23.77], [-3.52, 4.07, 7.19], [-5.28, 5.09, 7.78], [-5.28, 3.06, 9.38], [-3.52, 4.07, 11.0], [-5.28, 5.09, 11.55], [-3.52, 4.07, 13.24], [-5.28, 5.09, 13.8], [-5.28, 3.05, 15.41], [-3.52, 4.07, 17.03], [-5.28, 5.09, 17.59], [-3.51, 4.06, 19.29], [-5.28, 5.07, 19.85], [-5.22, 2.99, 21.47], [-3.76, 4.02, 23.67], [-5.5, 5.33, 23.84], [-15.85, 1.02, 7.19], [-17.61, 2.04, 7.78], [-17.61, 0.0, 9.38], [-15.85, 1.02, 11.0], [-17.62, 2.03, 11.55], [-15.85, 1.02, 13.24], [0.0, 2.03, 13.8], [0.0, 0.0, 15.41], [-15.85, 1.02, 17.03], [0.0, 2.03, 17.59], [-15.87, 1.0, 19.32], [-0.01, 2.04, 19.9], [-17.62, 6.07, 21.5], [-15.82, 0.96, 22.85], [-0.0, 1.81, 23.75], [-17.62, 4.07, 7.19], [-1.76, 5.09, 7.78], [-1.75, 3.06, 9.38], [-17.61, 4.07, 11.0], [-1.76, 5.09, 11.55], [0.0, 4.07, 13.24], [-1.76, 5.09, 13.8], [-1.76, 3.05, 15.41], [0.0, 4.07, 17.03], [-1.76, 5.09, 17.59], [-17.62, 4.06, 19.3], [-1.76, 5.06, 19.87], [-1.74, 2.96, 21.53], [-0.03, 3.99, 23.71], [-1.91, 5.2, 23.91], [-2.25, 0.76, 46.41], [-0.05, 2.41, 46.22], [-2.25, 3.81, 46.47], [-0.05, 3.85, 44.12], [-2.25, 5.41, 44.12], [-0.05, 0.8, 44.14], [-2.25, 0.8, 41.87], [-0.05, 2.34, 41.87], [-2.25, 3.86, 41.87], [-0.05, 3.85, 39.63], [-2.25, 5.39, 39.63], [-0.05, 0.81, 39.63], [-2.25, 0.8, 37.4], [-0.05, 2.34, 37.4], [-2.25, 3.86, 37.4], [-0.05, 3.85, 35.17], [-2.25, 5.39, 35.17], [-0.05, 0.81, 35.17], [-2.25, 0.8, 32.94], [-0.05, 2.34, 32.94], [-2.25, 3.86, 32.94], [-0.05, 3.87, 30.72], [-2.26, 5.38, 30.75], [-0.05, 0.82, 30.75], [-2.25, 0.8, 28.57], [-0.05, 2.37, 28.55], [-2.24, 3.82, 28.47], [-0.04, 3.88, 26.03], [-2.23, 5.46, 26.51], [-0.05, 0.81, 26.37], [-6.66, 0.76, 46.41], [-4.45, 2.41, 46.22], [-6.65, 3.81, 46.47], [-4.45, 3.85, 44.12], [-6.65, 5.41, 44.12], [-4.45, 0.8, 44.14], [-6.65, 0.8, 41.87], [-4.45, 2.34, 41.87], [-6.65, 3.86, 41.87], [-4.45, 3.85, 39.63], [-6.65, 5.39, 39.63], [-4.45, 0.81, 39.63], [-6.65, 0.8, 37.4], [-4.45, 2.34, 37.4], [-6.65, 3.86, 37.4], [-4.45, 3.85, 35.17], [-6.65, 5.39, 35.17], [-4.45, 0.81, 35.17], [-6.65, 0.8, 32.94], [-4.45, 2.34, 32.94], [-6.65, 3.86, 32.94], [-4.45, 3.86, 30.71], [-6.65, 5.38, 30.71], [-4.47, 0.82, 30.73], [-6.65, 0.79, 28.47], [-4.44, 2.36, 28.5], [-6.59, 3.86, 28.43], [-4.32, 3.84, 26.01], [-6.58, 5.38, 26.19], [-4.42, 0.79, 26.33], [-11.06, 0.76, 46.41], [-8.86, 2.41, 46.22], [-11.06, 3.81, 46.47], [-8.85, 3.85, 44.12], [-11.06, 5.41, 44.12], [-8.86, 0.8, 44.14], [-11.06, 0.8, 41.87], [-8.85, 2.34, 41.87], [-11.06, 3.86, 41.87], [-8.85, 3.85, 39.63], [-11.06, 5.39, 39.63], [-8.85, 0.81, 39.63], [-11.06, 0.8, 37.4], [-8.85, 2.34, 37.4], [-11.06, 3.86, 37.4], [-8.85, 3.85, 35.17], [-11.06, 5.39, 35.17], [-8.85, 0.81, 35.17], [-11.06, 0.8, 32.94], [-8.85, 2.34, 32.94], [-11.06, 3.86, 32.94], [-8.86, 3.86, 30.68], [-11.05, 5.39, 30.72], [-8.85, 0.81, 30.71], [-11.07, 0.77, 28.49], [-8.84, 2.34, 28.51], [-11.07, 3.81, 28.38], [-8.68, 3.81, 26.19], [-11.06, 5.4, 26.32], [-8.89, 0.81, 26.28], [-15.46, 0.76, 46.41], [-13.26, 2.41, 46.22], [-15.46, 3.81, 46.47], [-13.26, 3.85, 44.12], [-15.46, 5.41, 44.12], [-13.26, 0.8, 44.14], [-15.46, 0.8, 41.87], [-13.26, 2.34, 41.87], [-15.46, 3.86, 41.87], [-13.26, 3.85, 39.63], [-15.46, 5.39, 39.63], [-13.26, 0.81, 39.63], [-15.46, 0.8, 37.4], [-13.26, 2.34, 37.4], [-15.46, 3.86, 37.4], [-13.26, 3.85, 35.17], [-15.46, 5.39, 35.17], [-13.26, 0.81, 35.17], [-15.46, 0.8, 32.94], [-13.26, 2.34, 32.94], [-15.46, 3.86, 32.94], [-13.25, 3.86, 30.7], [-15.46, 5.38, 30.75], [-13.25, 0.82, 30.73], [-15.47, 0.81, 28.58], [-13.27, 2.36, 28.52], [-15.48, 3.82, 28.48], [-13.46, 3.86, 26.03], [-15.5, 5.47, 26.53], [-13.29, 0.79, 26.33]], "largest_force_eV_per_A": 0.054}, "notes_on_the_results": {"warnings": ["The joined cell has rearranged, moving an atom of N in CaMg₂N₂ by 1.3 Å, and another search could end elsewhere."]}, "run_times": ["structure search with the learned potential PET-MAD and D3 (270 atoms): 589 s on 16 vCPUs (AMD EPYC).", "r²SCAN+rVV10 potentials and edges of a bulk crystal in our DFT code, 2 runs (3 to 5 atoms): 5 s each on 16 vCPUs (AMD EPYC).", "HSE06 band edges of a bulk crystal in our DFT code (5 atoms): 5 s on 16 vCPUs (AMD EPYC).", "HSE06 band edges of a bulk crystal in our DFT code (3 atoms): 26 s on 16 vCPUs (AMD EPYC).", "r²SCAN+rVV10 relaxation of a slab in our DFT code, 3 runs (120 to 270 atoms): 329 to 2,938 s each on 16 vCPUs (Intel Xeon).", "r²SCAN+rVV10 single point of a slab in our DFT code, 3 runs (120 to 270 atoms): 166 to 1,418 s each on 16 vCPUs (AMD EPYC, Intel Xeon)."]}